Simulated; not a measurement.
{"formula": "RaBiBS4", "space_group": "C2/m", "property": "band gap", "method": {"name": "HSE06, without phonons or spin–orbit coupling, but for the values that name the coupling", "program": "dft", "known_error": "In our tests on 56 compounds of Tl, Pb or Bi, HSE06 without spin–orbit coupling missed the measured gap by 0.5 eV on average, and was usually too wide."}, "notes": ["The change that spin–orbit coupling makes to the gap is from HSE06 made self-consistent with it.", "In our tests on 16 gaps under 4 eV, HSE06 with the coupling was 0.2 eV narrower than measured on average, and it can be 1 eV narrower in an ionic crystal.", "Coordinates of k are in the reciprocal axes of the conventional cell.", "The remaining notes are on the crystal's structure and ground state.", "Nearly all the compounds of Ra from which the hull is built are copies of like elements' compounds, so a missing competing phase is likelier than usual."], "values": {"band_gap_eV": 2.75, "gap_type": "indirect", "valence_top_at": "zone-boundary point k = (1, 0, 0)", "conduction_bottom_at": "zone-boundary point k = (0.5, 0.5, −0.5)", "least_direct_gap_eV": 2.96, "least_direct_gap_at": "zone-boundary point k = (1, 0, 0)", "band_gap_with_spin_orbit_eV": 2.42, "least_direct_gap_with_spin_orbit_eV": 2.69}, "structure": {"cell": {"a": 15.246, "b": 6.275, "c": 7.679, "beta": 101}, "sites": [["Ra", "4i", 0.1821, 0, 0.194], ["Bi", "4i", 0.4561, 0, 0.2431], ["B", "4i", 0.1016, 0, 0.6529], ["S", "4i", 0.0334, 0, 0.8185], ["S", "4i", 0.346, 0, 0.9548], ["S", "8j", 0.1362, 0.2489, 0.5685]], "relaxed_in": "r²SCAN+rVV10", "starting_structure": "a guess, made by putting other elements into another crystal's structure, with its cell estimated from like compounds, by learned potentials and a fit to DFT's volumes"}, "ground_state": {"method": "r²SCAN+rVV10", "program": "dft", "energy_above_hull_meV_per_atom": 0, "band_gap_eV": 2.3, "band_gap_with_spin_orbit_eV": 1.97, "magnetic_order": "none"}, "run_times": {"this_property": ["HSE06 single point with band energies (14 atoms, 30 k-points, bands at 7 k-points): 19 s on 32 vCPUs (Intel Xeon).", "HSE06 single point with band energies (14 atoms, 15 k-points, bands at 3 k-points): 16 s on 16 vCPUs (Intel Xeon).", "HSE06+SOC single point with band energies (14 atoms, 15 k-points, bands at 3 k-points): 8.4 min on 32 vCPUs (Intel Xeon).", "Together these used 4.7 vCPU-hours."]}}